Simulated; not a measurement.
{"formula": "Cm6TeO12", "space_group": "R-3", "property": "magnetic ground state among collinear orders", "method": {"name": "r²SCAN", "program": "dft", "known_error": "On compounds of Ce, Yb and the actinides in our tests, it told rightly whether a magnet has a net moment or is an antiferromagnet in 29 of 41, and gave moments to 30 of 43 that have no magnetic order."}, "notes": ["The moments are spins alone, and a site's is that within a sphere whose radius is about 0.4 of its atom's shortest bond.", "The values with spin–orbit coupling rest on a further run, with no atom moved and the spins started along c. All the others leave it out.", "Nearly all the compounds of Cm from which the hull is built are copies of like elements' compounds, so a missing competing phase is likelier than usual.", "The fillings of the 5f orbitals in these states weren't compared, so some of the difference between them may not be a coupling of the spins.", "The gap in r²SCAN is typically 20 to 30% too narrow, by our tests.", "With spin–orbit coupling a gap in r²SCAN is usually too narrow, so it needn't be nearer the real one than the gap without."], "caution": "Some of these results are doubtful; see the notes after them.", "structure": {"cell": {"a": 10.102, "c": 9.637}, "sites": [["Cm", "18f", 0.0456, 0.2554, 0.6456], ["Te", "3a", 0, 0, 0], ["O", "18f", 0.0364, 0.225, 0.4029], ["O", "18f", 0.0404, 0.1801, 0.8909]], "relaxed_in": "r²SCAN", "starting_structure": "a guess, made by putting other elements into another crystal's structure, with its cell estimated from like compounds, by learned potentials and a fit to DFT's volumes"}, "values": {"magnetic_order": "antiferromagnetic", "kind_of_order_is_decided_in_this_method": true, "net_moment_μB_per_formula_unit": 0.0, "site_moments_μB": {"Cm": [6.3, -6.3]}, "with_spin_orbit": {"sizes_of_spin_moments_μB": {"Cm": 6.12}}, "without_it_on_the_same_k_points": {"sizes_of_spin_moments_μB": {"Cm": 6.3}}, "list_of_orders": [{"order": "the ground state's order (spins opposed in 2/3 of the Cm–Cm pairs at 3.68 Å, 2/3 at 3.72 Å and 2/3 at 3.75 Å)", "energy_meV_per_magnetic_atom": -29}, {"order": "spins opposed in all of the Cm–Cm pairs at 3.68 Å, half at 3.72 Å and all at 3.75 Å", "energy_meV_per_magnetic_atom": -29}, {"order": "spins opposed in 1/3 of the Cm–Cm pairs at 3.68 Å, 5/6 at 3.72 Å and 2/3 at 3.75 Å", "energy_meV_per_magnetic_atom": -28}, {"order": "spins opposed in 2/3 of the Cm–Cm pairs at 3.68 Å, 2/3 at 3.72 Å and 1/3 at 3.75 Å", "energy_meV_per_magnetic_atom": -27}, {"order": "parallel spins", "energy_meV_per_magnetic_atom": 0}]}, "ground_state": {"method": "r²SCAN", "program": "dft", "energy_above_hull_meV_per_atom": 0}, "notes_on_the_results": {"notes": ["By their coarse meshes of k-points, the list's energies can be several meV off.", "Spins are opposed in 2/3 of the Cm–Cm pairs at 3.68 Å and in 2/3 at 3.72 Å.", "This is the lowest state found from 15 collinear starts. The list's distances and energies, per Cm, are from rougher runs with fewer k-points, on the structure relaxed from parallel spins. With the full k-points, and relaxed only where that promised a gain, this state lies 29 meV per Cm below parallel spins. Relaxing this order promised next to no gain, so its structure is the one to which the parallel start relaxed. The list leaves out further states, from −25 up.", "The ground state's band edges weren't searched for again with spin–orbit coupling, so its gap with that may be too wide."]}}